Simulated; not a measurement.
{"title": "Diffusion of Pt through θ-TaN, as an interstitial", "series": ["Guests in θ-TaN, between the sites", "Pt in conducting nitrides, between the sites"], "method": "Plane-wave PAW DFT in our DFT code, in a neutral periodic cell of the ideal crystal, of fixed size, at 0 K, with no zero-point energy or spin–orbit coupling. The learned potentials PET-MAD-S 1.6 and PET-OMat-S 1.0 proposed starting structures, and give none of the values. r²SCAN relaxed them with quicker settings: a 2×2×2 k-mesh, a smearing of 0.2 eV, coarser grids, larger cores for a host's late metals, and plane waves that fade out around 390 eV. r²SCAN's energies are single points at those structures, on a 6×6×6 mesh (interpolated from a coarser one) with that cutoff at 570 eV and a search for lower electronic and magnetic states, and are extrapolated from a smearing of 0.1 eV to none. PBEsol, RPBE and optB86b-vdW gave single points on the coarse mesh, with spin only where r²SCAN has moments and with those structures stretched to each one's own lattice, and take r²SCAN's correction for the mesh. Tantalum has 13 valence electrons.", "search": "As the barrier was high, each potential led a search of its own. In the one that is kept, the potential found 14 forms and tried 173 paths between them. Over both, r²SCAN made 51 relaxations, screened the saddles that could matter by single points, and made 40 climbing-image elastic bands, from bent starts. No saddle's vibrations were calculated. The search lets the guest push out a host atom that stays near, but adds no other defect to the ideal crystal. This is diffusion through the perfect lattice, while in a real film grain boundaries are often much faster.", "definitions": "The migration barrier is the highest saddle of the lowest path found on which the guest can travel without end, over the defect's lowest form. The highest saddle over the guest's own element is the solution energy plus the barrier. The guest comes from face-centred cubic Pt. A relaxation volume is by how much the defect would swell the crystal at a fixed shape (which the bulk modulus also assumes), and directions are on the conventional cell's three axes.", "known_errors": "Interstitials' barriers in compounds haven't been checked against measurements. In tests, a final mesh 1.6 times as dense moved 9 barriers by 0.01 eV on average (0.4% of their size, and 0.03 eV at most), and 21 vacancies' formation energies by 0.03 eV on average (1.4% of their size, and 0.13 eV at most). Cells of twice the size moved 14 barriers by 0.09 eV on average (3.0% of their size, and 0.39 eV at most), and 12 vacancies' formation energies by 0.07 eV on average (2.3% of their size, and 0.29 eV at most). VASP in our DFT code's place moved 7 barriers by 0.01 eV on average (0.3% of their size, and 0.02 eV at most), and 4 vacancies' formation energies by 0.01 eV on average (0.3% of their size, and 0.02 eV at most). The search can miss a lower path or form. Of 53 routes that a test searched again, twice as hard and with other potentials, 4 ended with a saddle or a resting form over 0.1 eV lower, and 2 with one that much higher, by up to 23% of the barrier. ", "host": {"name": "θ-TaN", "structure": "WC type", "space_group": "P-6m2 (187)", "r²SCAN lattice constants, Å": [2.936, 2.936, 2.885], "r²SCAN bulk modulus, GPa": 357, "supercell": "128 sites, at least 11.54 Å from their images", "formation energy, eV per atom": {"r²SCAN": -1.33, "PBEsol": -1.33, "RPBE": -0.94, "optB86b-vdW": -1.33}, "r²SCAN mean Bader charges, e": {"Ta": 1.66, "N": -1.66}, "r²SCAN chemical potentials, in eV from the pure elements'": {"Ta-rich": {"Ta": 0.0, "N": -2.65}, "N-rich": {"Ta": -2.65, "N": 0.0}}}, "values": {"migration barrier, eV": {"r²SCAN": 3.04, "PBEsol": 2.73, "RPBE": 2.66, "optB86b-vdW": 2.84}, "solution energy, eV": {"r²SCAN": 12.12, "PBEsol": 12.09, "RPBE": 11.27, "optB86b-vdW": 11.83}, "highest saddle over the guest's own element, eV": {"r²SCAN": 15.15, "PBEsol": 14.82, "RPBE": 13.93, "optB86b-vdW": 14.66}, "directions": "That barrier is for travel within the (0 0 1) plane or any equivalent.", "migration barrier in all three dimensions (an upper bound), eV": {"r²SCAN": 4.46, "PBEsol": 4.19, "RPBE": 4.19, "optB86b-vdW": 4.27}, "with the guest never resting on a host atom's site": {"lowest such form over the lowest of all, eV": {"r²SCAN": 1.37, "PBEsol": 1.13, "RPBE": 1.33, "optB86b-vdW": 1.27}, "migration barrier from that form, eV": {"r²SCAN": 1.67, "PBEsol": 1.59, "RPBE": 1.33, "optB86b-vdW": 1.56}}, "agreement": "r²SCAN, PBEsol, RPBE and optB86b-vdW put the migration barrier from 2.66 to 3.04 eV, a spread of 12% of r²SCAN's value."}, "rates": {"about": "Each is log₁₀ of a rate in s⁻¹, as ν exp(−E/kT) with that functional's energy. ν is 2.7 THz, the frequency in a sine-shaped well of the limiting hop's r²SCAN height, length and mass. That leaves out the entropy and the number of equivalent hops, which can add two or more decades, and an error of 0.1 eV is 0.75 decades at 400 °C.", "one interstitial's passages over the highest saddle": {"100 °C": {"r²SCAN": -28.6, "PBEsol": -24.4, "RPBE": -23.5, "optB86b-vdW": -25.9}, "400 °C": {"r²SCAN": -10.3, "PBEsol": -8.0, "RPBE": -7.5, "optB86b-vdW": -8.8}, "800 °C": {"r²SCAN": -1.8, "PBEsol": -0.4, "RPBE": -0.0, "optB86b-vdW": -0.9}}}, "the lowest form, in r²SCAN": {"form": "The guest is on a site of N, 0.03 Å from its centre. An atom of N (2.0 Å from the guest) lies off the sites, 1.89 Å from an atom of Ta.", "guest's nearest atoms' distances, Å": {"N": [2.04], "Ta": [2.41, 2.42, 2.43, 2.43, 2.47, 2.47]}, "guest's Bader charge, e": -1.01, "guest's Bader volume, Å³": 15.8, "guest's moment, μB": 0.0, "relaxation volume, Å³": 27.6, "atoms around the guest (x y z from it, Å)": "N 1.35 -0.78 -1.32; Ta -1.62 0.93 -1.52; Ta -1.60 0.92 1.57; Ta -0.02 -1.85 1.57; Ta 1.60 0.94 1.56; Ta 1.61 1.08 -1.54; Ta -0.13 -1.93 -1.54; N -0.02 0.01 2.98; N -1.54 2.58 0.01; N -3.01 0.04 0.01; N 1.52 2.61 0.02; N -1.51 -2.62 0.02; N -0.13 0.07 -3.03; N 1.45 -2.70 0.13; N 3.06 0.09 0.13"}, "the highest saddle, in r²SCAN": {"on a hop in which": "the guest moves 1.64 Å, an atom of Ta moves 1.47 Å and an atom of Ta moves 1.09 Å", "guest's nearest atoms' distances, Å": {"N": [1.92, 1.99], "Ta": [2.31, 2.4]}, "guest's Bader charge, e": -0.57, "guest's Bader volume, Å³": 15.4, "guest's moment, μB": 0.0, "relaxation volume, Å³": 30.8, "atoms around the guest (x y z from it, Å)": "N 1.09 -1.54 -0.34; N -0.94 1.71 -0.42; Ta -1.12 -0.40 -1.98; Ta -1.02 -0.44 2.13; Ta 2.24 -0.45 1.10; Ta 0.62 2.27 1.07; N 2.20 1.37 -0.39; Ta 2.12 -0.41 -1.81; N -2.52 -1.30 -0.55; Ta 0.61 2.20 -1.81; N 0.84 -1.36 2.55; N -0.85 1.59 2.48; Ta 0.67 -2.96 1.09; Ta -2.34 2.20 1.07"}, "path": {"about": "Energies here are r²SCAN's with the quicker settings, over form A, which is the lowest with the final ones. These hops can be repeated without end, and each round advances the guest by 2.54 Å along [1 -1 0] on average.", "forms": {"A": {"energy, eV": 0.0, "form": "The guest is on a site of N, 0.03 Å from its centre. An atom of N (2.0 Å from the guest) lies off the sites, 1.89 Å from an atom of Ta."}, "B": {"energy, eV": 1.26, "form": "The guest lies off the sites, 1.49 Å from the nearest."}, "C": {"energy, eV": 1.85, "form": "The guest is on a site of Ta, 0.6 Å from its centre. Empty or shared site: Ta (3.5 Å from the guest). An atom of Ta (2.2 Å from the guest) lies off the sites, 2.0 Å from an atom of N. An atom of Ta (4.6 Å from the guest) lies off the sites, 1.91 Å from an atom of N."}}, "hops": [{"from": "B", "to": "C", "in which": "the guest moves 1.64 Å, an atom of Ta moves 1.47 Å and an atom of Ta moves 1.09 Å", "top, eV": 3.02}, {"from": "C", "to": "B", "in which": "the guest moves 1.64 Å, an atom of Ta moves 1.47 Å and an atom of Ta moves 1.09 Å", "top, eV": 3.02}, {"from": "B", "to": "B", "in which": "an atom of N moves 0.76 Å", "top, eV": 1.44}]}, "run_times": ["r²SCAN relaxation of the perfect supercell, in our DFT code (128 atoms): 56 s on 16 vCPUs (AMD EPYC).", "r²SCAN single points at the full cutoff, on the fine mesh with a search for lower electronic states, and on the coarse mesh, in our DFT code (128 atoms): 1,435 s on 16 vCPUs (AMD EPYC 9755).", "single points in PBEsol, RPBE, optB86b-vdW, in our DFT code (128 atoms): 325 s on 8 vCPUs (Intel Xeon).", "relaxations of a reference crystal or molecule in each functional, in our DFT code, 8 runs (1 to 2 atoms): 7 to 86 s each on 8 vCPUs (AMD EPYC, Intel Xeon).", "a search for forms and paths with the learned potential PET-OMat-S 1.0, which only proposes structures, 2 runs (129 atoms): 4,929 to 5,337 s each on 8 vCPUs (AMD EPYC).", "a stretch of the search for the lowest path, which is many r²SCAN relaxations and elastic bands, in our DFT code, 12 runs (129 atoms): 3 to 4,365 s each on 16 vCPUs (AMD EPYC, Intel Xeon).", "a search for forms and paths with the learned potential PET-MAD-S 1.6, which only proposes structures (129 atoms): 5,929 s on 8 vCPUs (Intel Xeon).", "a stretch of the search for the lowest path, which is many r²SCAN relaxations and elastic bands, in our DFT code (129 atoms): 34 s on one H100.", "r²SCAN single points at the full cutoff, on the fine mesh with a search for lower electronic states, and on the coarse mesh, in our DFT code, 4 runs (129 atoms): 40 to 50 s each on one H100.", "single points in PBEsol, RPBE, optB86b-vdW, in our DFT code (129 atoms): 26 s on one H100."]}